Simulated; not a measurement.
{"material": "Pm-3m MgAg(100) on Cccm SrGa₂Te₄(010)", "family": "metals on semiconductors and insulators", "design": {"substrate": "SrGa2Te4", "film": "MgAg", "fit": 1}, "method": "One abrupt interface between two stoichiometric slabs in vacuum, at 0 K, with the film strained to the substrate. Indices are on the axes of each space group's standard setting. Each crystal was relaxed beforehand in r²SCAN+rVV10 in VASP. The learned potential PET-MAD ranked its faces and endings, and with D3 chose the arrangement, and but for magnetic metals and some other magnets set the film's thinning and inner displacements and each slab's far face, which DFT holds as they are. r²SCAN+rVV10 in our DFT code (PAW, 480 eV, dipole correction) relaxed up to 6 Å on each side of the interface, and the same atoms of each slab alone, for up to three pairs of endings. The values are those of the pair with the highest work of separation less the cost of its two cuts, which is the potential's less what the bare slabs gain in DFT. Band edges are those of the unstrained bulk crystals in HSE06, plus any spin–orbit shift from r²SCAN in VASP, lined up by the atoms' potentials in each slab's middle, and followed to the interface along any field there.", "check_against_measurements": {"summary": "The barriers were compared with published measurements on 249 pairs, whatever face was measured and with a pair's two barriers related by its measured gap, and were 0.45 eV off for electrons and 0.53 for holes (root mean square), with the largest misses on wide gaps. Their differences between two substrates under one metal beat predicting none, though for electrons only narrowly without the gaps of over 5 eV, but those between two metals on one substrate didn't: they were 0.44 eV off against 0.38, though 70% of those measured at 0.2 eV or more had the right sign. The works were compared with those of 62 pairs, mostly from liquid drops on ceramics or glass and then raised by 28% (the median by which the solid metals' calculated surface energies exceed their liquids' measured surface tensions), and were 0.76 J/m² too high on average, most of all on nitrides, SiC and diamond, and their differences were worse than predicting none (1.04 against 0.54 J/m²). The dipole is unchecked. Where two metals' barriers were calculated to differ by 0.65 eV or more, the measured difference was typically a third of that, so a ranking of metals is the calculation's, and may not hold in real contacts. The 25 electron barriers that were calculated at 0.6 eV or less, with 1.5 eV or more for holes, were 0.5 eV too low on average. About a fifth of the library was added after this comparison: most of its magnets, ordered alloys and semimetals, every crystal of over 24 atoms, and those with Pr, Nd or a noble gas. Eleven electron barriers with those metals, seven of them Cr's, were then 0.77 eV off, or 0.43 without Cr on BN, which was 2.2 eV too low. Three more were stopped unfinished.", "properties": {"electron barrier": {"bar": "missed, with an error in a change of substrate of 0.63 eV, against a bar of 0.40 and 1.31 for predicting no change", "least_change_taken_as_resolved": "0.65 eV"}, "hole barrier": {"bar": "missed, with an error in a change of substrate of 0.80 eV, against a bar of 0.40 and 1.71 for predicting no change", "least_change_taken_as_resolved": "0.8 eV"}}, "failed": {"a barrier's change between two metals on one substrate": "an error of 0.44 eV, against a bar of 0.40 and 0.38 for predicting no change", "work of separation": "an error in a change of 1.04 J/m², against a bar of 0.45 and 0.54 for predicting no change"}}, "warnings": ["Nothing tests how far the two crystals would react in time, or whether this interface could be grown. Other faces, endings or oxygen contents can give very different values."], "caution": "Some of these results are doubtful; see the notes after them.", "substrate": {"formula": "SrGa2Te4", "space_group": "Cccm", "lattice_lengths_A": [6.724, 11.68, 11.715], "face": "(010)", "cells_in_the_ending": 1, "outer_planes_before_relaxing": "Sr, Te₂ at 0.9 Å, Ga₄Te₄ at 2.9 Å (the cut goes through a plane of Sr₂, and leaves it partly filled, with Sr)", "on_the_relaxed_bare_face": "each element's outermost atom lies at a depth of 0.0 Å for Sr, 0.2 Å for Te and 2.1 Å for Ga", "hse06_gap_eV": 0.85, "r2scan_rvv10_gap_without_spin_orbit_coupling_eV": 0.66, "spin_orbit_coupling_included": true, "bare_ionisation_energy_eV": 4.14, "bare_electron_affinity_eV": 3.29}, "film": {"formula": "MgAg", "space_group": "Pm-3m", "lattice_lengths_A": [3.286, 3.286, 3.286], "face": "(100)", "cells_in_the_ending": 1, "outer_planes_before_relaxing": "Ag, Mg at 1.6 Å", "on_the_relaxed_bare_face": "each element's outermost atom lies at a depth of 0.0 Å for Ag and 1.6 Å for Mg", "note": "The lattice lengths are the unstrained crystal's, and the bare levels the strained film's.", "bare_work_function_eV": 4.2}, "fit": "15 cells of MgAg(100) on 2 of SrGa₂Te₄(010), with [041] along [100], in 157.5 Å² and 232 atoms; the film is strained by +0.4% and −3.1% in the plane and +2.4% along its normal", "values": {"electron_barrier_eV": -0.02, "hole_barrier_eV": 0.87, "work_of_separation_J_per_m2": 0.62, "shortest_distance_across_A": 2.79, "interface_dipole_eV": 0.93}, "standard_errors": {"electron_barrier_eV": 0.2, "hole_barrier_eV": 0.2, "interface_dipole_eV": 0.2}, "definitions": {"electron_barrier_eV": "The substrate's conduction edge less the Fermi level.", "hole_barrier_eV": "The Fermi level less the substrate's valence edge.", "work_of_separation_J_per_m2": "The energy to part the interface into two relaxed slabs, with the film still strained.", "shortest_distance_across_A": "The shortest distance between an atom of the substrate and one of the film.", "interface_dipole_eV": "How far joining raises the film's levels against the substrate's, from where a common vacuum level puts them.", "standard_errors": "Rough allowances for tied endings, a field in a slab, charge in r²SCAN's bands or a semimetal's gap on the k-mesh. They aren't statistical, and leave out the method's own error."}, "search": ["the learned potential PET-MAD, with D3's dispersion, relaxed 32 placings of 2 pairs of endings, and has a work of separation of 0.67 J/m² for this one", "SrGa₂Te₄ ends, before relaxing and in one cell of its face, in Sr, Te₂ at 0.9 Å, Ga₄Te₄ at 2.9 Å (the cut goes through a plane of Sr₂, and leaves it partly filled, with Sr)", "MgAg ends, before relaxing and in one cell of its face, in Ag, Mg at 1.6 Å"], "other_endings": ["in the same DFT with MgAg ending in Mg, Ag at 1.6 Å, which ranks 0.13 J/m² behind: electron barrier −0.11 eV, hole barrier 0.95 eV, dipole +0.30 eV and work of separation 0.49 J/m², with a bare work function of 3.49 eV for MgAg and Mg–Te nearest across (its joined cell's furthest atom, of Sr, moved 0.94 Å; less sure, for charge in r²SCAN's own bands and a negative barrier)"], "bonding": "shortest distance across 2.79 Å (Ag–Te, the film's atom first); contacts within 1.17 times their covalent radii and 0.7 Å of both atoms' shortest: Ag–Te 6.3 per nm² at 2.79–3.31 Å, Ag–Sr 5.1 per nm² at 3.05–3.50 Å, Mg–Sr 1.3 per nm² at 3.72–3.73 Å", "structure": {"cell_A": [[-13.447, 0.0, 0.0], [-6.724, -11.715, 0.0], [0.0, 0.0, 50.4]], "symbols": "Sr Te Te Ga Ga Te Te Te Te Ga Ga Te Te Sr Sr Te Te Ga Ga Te Te Te Te Ga Ga Te Te Sr Sr Te Te Ga Ga Te Te Te Te Ga Ga Te Te Sr Sr Te Te Ga Ga Te Te Te Te Ga Ga Te Te Sr Sr Te Te Ga Ga Te Te Te Te Ga Ga Te Te Sr Sr Te Te Ga Ga Te Te Te Te Ga Ga Te Te Sr Sr Te Te Ga Ga Te Te Te Te Ga Ga Te Te Sr Sr Te Te Ga Ga Te Te Te Te Ga Ga Te Te Sr Mg Ag Mg Ag Mg Ag Mg Ag Mg Ag Mg Ag Mg Ag Mg Ag Mg Ag Mg Ag Mg Ag Mg Ag Mg Ag Mg Ag Mg Ag Mg Ag Mg Ag Mg Ag Mg Ag Mg Ag Mg Ag Mg Ag Mg Ag Mg Ag Mg Ag Mg Ag Mg Ag Mg Ag Mg Ag Mg Ag Mg Ag Mg Ag Mg Ag Mg Ag Mg Ag Mg Ag Mg Ag Mg Ag Mg Ag Mg Ag Mg Ag Mg Ag Mg Ag Mg Ag Mg Ag Mg Ag Mg Ag Mg Ag Mg Ag Mg Ag Mg Ag Mg Ag Mg Ag Mg Ag Mg Ag Mg Ag Mg Ag Mg Ag Mg Ag Mg Ag", "substrate_atoms": 112, "positions_from_the_learned_potential_A": [[-13.44, -2.94, 7.41], [-1.48, -0.01, 7.55], [-11.97, -5.87, 7.55], [-9.96, -11.62, 9.52], [-10.21, -5.96, 9.52], [-11.64, -1.95, 9.75], [-11.66, -9.64, 9.54], [-8.52, -3.91, 9.75], [-8.51, -7.94, 9.53], [-13.35, -11.6, 9.71], [-6.82, -5.98, 9.71], [-8.4, -11.7, 11.65], [-11.77, -5.87, 11.65], [-10.09, -2.93, 12.53], [-10.09, -8.79, 12.53], [-4.97, 0.0, 13.43], [-8.48, -5.86, 13.43], [-0.01, 0.0, 15.37], [-13.44, -5.86, 15.37], [-8.4, -2.04, 15.45], [-8.4, -9.67, 15.45], [-11.77, -3.82, 15.45], [-11.77, -7.9, 15.45], [-3.35, 0.0, 15.54], [-10.09, -5.86, 15.54], [-5.12, 0.0, 17.48], [-8.33, -5.86, 17.48], [-13.45, -2.93, 18.37], [-13.45, -8.79, 18.37], [-1.61, 0.0, 19.27], [-11.84, -5.86, 19.27], [-3.37, 0.0, 21.21], [-10.08, -5.86, 21.21], [-11.77, -2.04, 21.29], [-11.77, -9.67, 21.29], [-8.4, -3.82, 21.29], [-8.4, -7.9, 21.29], [-6.72, 0.0, 21.38], [-6.73, -5.86, 21.38], [-1.76, 0.0, 23.32], [-11.69, -5.86, 23.32], [-10.09, -2.93, 24.21], [-10.09, -8.79, 24.21], [-5.07, -0.02, 25.11], [-8.37, -5.84, 25.11], [-0.17, -0.18, 26.94], [-13.28, -5.65, 26.93], [-8.41, -2.14, 27.38], [-8.49, -9.76, 26.99], [-11.55, -3.76, 27.32], [-11.7, -7.81, 26.96], [-3.5, -0.03, 27.24], [-9.95, -5.83, 27.23], [-12.01, -11.41, 29.25], [-8.19, -6.17, 29.23], [-13.66, -8.49, 29.31], [-6.72, -2.94, 7.41], [-8.2, -0.01, 7.55], [-5.24, -5.87, 7.55], [-16.68, -11.62, 9.52], [-3.48, -5.96, 9.52], [-4.92, -1.95, 9.75], [-18.38, -9.64, 9.54], [-15.25, -3.91, 9.75], [-15.23, -7.94, 9.53], [-20.08, -11.6, 9.71], [-13.54, -5.98, 9.71], [-15.12, -11.7, 11.65], [-5.05, -5.87, 11.65], [-3.36, -2.93, 12.53], [-16.81, -8.79, 12.53], [-11.69, 0.0, 13.43], [-15.2, -5.86, 13.43], [-6.73, 0.0, 15.37], [-6.72, -5.86, 15.37], [-1.68, -2.04, 15.45], [-15.13, -9.67, 15.45], [-5.04, -3.82, 15.45], [-5.04, -7.9, 15.45], [-10.08, 0.0, 15.54], [-3.37, -5.86, 15.54], [-11.84, 0.0, 17.48], [-15.05, -5.86, 17.48], [-6.72, -2.93, 18.37], [-6.72, -8.79, 18.37], [-8.33, 0.0, 19.27], [-5.12, -5.86, 19.27], [-10.09, 0.0, 21.21], [-16.8, -5.86, 21.21], [-5.04, -2.04, 21.29], [-18.49, -9.67, 21.29], [-15.13, -3.82, 21.29], [-15.13, -7.9, 21.29], [-13.44, 0.0, 21.38], [-13.45, -5.86, 21.38], [-8.48, 0.0, 23.32], [-4.97, -5.86, 23.32], [-3.36, -2.93, 24.21], [-16.81, -8.79, 24.21], [-11.75, -0.08, 25.11], [-15.14, -5.77, 25.11], [-6.87, -0.08, 27.01], [-6.59, -5.77, 27.02], [-1.88, -2.09, 27.31], [-15.34, -9.8, 27.01], [-5.03, -3.71, 27.39], [-4.83, -7.75, 26.99], [-10.2, -0.22, 27.25], [-3.26, -5.62, 27.25], [-12.0, -0.4, 29.26], [-14.89, -5.43, 29.23], [-6.48, -9.06, 29.3], [-13.59, -7.92, 42.99], [-11.57, -9.09, 41.4], [-13.59, -7.92, 39.7], [-11.57, -9.09, 38.06], [-13.59, -7.92, 36.38], [-11.57, -9.11, 34.69], [-13.55, -7.92, 32.99], [-11.4, -9.08, 31.49], [-12.69, -11.04, 42.99], [-3.95, -0.5, 41.4], [-12.69, -11.04, 39.7], [-3.95, -0.5, 38.06], [-12.69, -11.04, 36.38], [-3.97, -0.55, 34.66], [-12.67, -11.1, 32.99], [-3.72, -0.63, 31.39], [-5.07, -2.45, 42.99], [-3.06, -3.62, 41.4], [-5.07, -2.45, 39.7], [-3.06, -3.62, 38.06], [-5.07, -2.45, 36.38], [-3.05, -3.6, 34.77], [-5.1, -2.48, 32.93], [-3.06, -3.57, 31.22], [-10.45, -7.14, 42.99], [-8.44, -8.31, 41.4], [-10.45, -7.14, 39.7], [-8.43, -8.31, 38.06], [-10.45, -7.14, 36.38], [-8.45, -8.27, 34.68], [-10.51, -7.04, 33.07], [-8.59, -8.29, 31.52], [-9.56, -10.26, 42.99], [-7.54, -11.43, 41.4], [-9.55, -10.26, 39.7], [-7.54, -11.43, 38.06], [-9.56, -10.26, 36.38], [-7.51, -11.46, 34.73], [-9.5, -10.34, 33.08], [-7.6, -11.52, 31.39], [-1.94, -1.67, 42.99], [-13.37, -2.84, 41.4], [-1.93, -1.67, 39.7], [-13.37, -2.84, 38.06], [-1.94, -1.67, 36.38], [-13.37, -2.85, 34.75], [-1.9, -1.77, 33.04], [-13.37, -2.83, 31.24], [-14.49, -4.79, 42.99], [-12.47, -5.97, 41.4], [-14.49, -4.79, 39.7], [-12.47, -5.96, 38.06], [-14.49, -4.79, 36.38], [-12.51, -5.94, 34.72], [-14.47, -4.77, 32.97], [-12.39, -5.9, 31.34], [-7.32, -6.36, 42.99], [-5.3, -7.53, 41.4], [-7.31, -6.36, 39.7], [-5.3, -7.53, 38.06], [-7.31, -6.36, 36.38], [-5.34, -7.48, 34.74], [-7.32, -6.27, 32.99], [-5.17, -7.41, 31.61], [-6.42, -9.48, 42.99], [-17.85, -10.65, 41.4], [-6.42, -9.48, 39.7], [-17.85, -10.65, 38.06], [-6.42, -9.48, 36.38], [-17.89, -10.69, 34.7], [-6.45, -9.48, 33.0], [-17.73, -10.55, 31.47], [-12.25, -0.89, 42.99], [-10.23, -2.06, 41.4], [-12.24, -0.89, 39.7], [-10.23, -2.06, 38.06], [-12.24, -0.89, 36.38], [-10.24, -2.09, 34.78], [-12.25, -0.92, 33.01], [-10.2, -2.07, 31.24], [-11.35, -4.01, 42.99], [-9.33, -5.19, 41.4], [-11.35, -4.01, 39.7], [-9.33, -5.18, 38.06], [-11.35, -4.01, 36.38], [-9.32, -5.13, 34.67], [-11.39, -3.92, 33.03], [-9.53, -4.98, 31.38], [-16.73, -8.7, 42.99], [-14.71, -9.87, 41.4], [-16.73, -8.7, 39.7], [-14.71, -9.87, 38.06], [-16.73, -8.7, 36.38], [-14.67, -9.9, 34.74], [-16.76, -8.71, 33.21], [-14.88, -9.99, 31.67], [-9.11, -0.11, 42.99], [-7.09, -1.28, 41.4], [-9.11, -0.11, 39.7], [-7.09, -1.28, 38.06], [-9.11, -0.11, 36.38], [-7.06, -1.31, 34.72], [-9.15, -0.25, 33.12], [-7.26, -1.18, 31.21], [-8.21, -3.23, 42.99], [-6.19, -4.4, 41.4], [-8.21, -3.23, 39.7], [-6.19, -4.4, 38.06], [-8.21, -3.23, 36.38], [-6.21, -4.37, 34.73], [-8.17, -3.18, 32.94], [-6.05, -4.45, 31.21], [-4.18, -5.57, 42.99], [-15.61, -6.75, 41.4], [-4.18, -5.57, 39.7], [-15.61, -6.75, 38.06], [-4.18, -5.57, 36.38], [-15.58, -6.7, 34.67], [-4.15, -5.43, 33.08], [-15.74, -6.91, 31.5]], "relaxed_positions_A": [[-13.44, -2.94, 7.41], [-1.48, -0.01, 7.55], [-11.97, -5.87, 7.55], [-9.96, -11.62, 9.52], [-10.21, -5.96, 9.52], [-11.64, -1.95, 9.75], [-11.66, -9.64, 9.54], [-8.52, -3.91, 9.75], [-8.51, -7.94, 9.53], [-13.35, -11.6, 9.71], [-6.82, -5.98, 9.71], [-8.4, -11.7, 11.65], [-11.77, -5.87, 11.65], [-10.09, -2.93, 12.53], [-10.09, -8.79, 12.53], [-4.97, 0.0, 13.43], [-8.48, -5.86, 13.43], [-0.01, 0.0, 15.37], [-13.44, -5.86, 15.37], [-8.4, -2.04, 15.45], [-8.4, -9.67, 15.45], [-11.77, -3.82, 15.45], [-11.77, -7.9, 15.45], [-3.35, 0.0, 15.54], [-10.09, -5.86, 15.54], [-5.12, 0.0, 17.48], [-8.33, -5.86, 17.48], [-13.45, -2.93, 18.37], [-13.45, -8.79, 18.37], [-1.61, 0.0, 19.27], [-11.84, -5.86, 19.27], [-3.37, 0.0, 21.21], [-10.08, -5.86, 21.21], [-11.77, -2.04, 21.29], [-11.77, -9.67, 21.29], [-8.4, -3.82, 21.29], [-8.4, -7.9, 21.29], [-6.72, 0.0, 21.38], [-6.73, -5.86, 21.38], [-1.76, 0.0, 23.32], [-11.69, -5.86, 23.32], [-10.09, -2.93, 24.21], [-10.09, -8.79, 24.21], [-5.07, -0.01, 25.1], [-8.37, -5.84, 25.1], [-0.16, -0.17, 26.96], [-13.29, -5.66, 26.94], [-8.42, -2.13, 27.35], [-8.48, -9.75, 26.99], [-11.57, -3.77, 27.27], [-11.71, -7.81, 26.95], [-3.49, -0.02, 27.23], [-9.97, -5.84, 27.22], [-11.98, -11.4, 29.22], [-8.22, -6.17, 29.21], [-13.64, -8.47, 29.33], [-6.72, -2.94, 7.41], [-8.2, -0.01, 7.55], [-5.24, -5.87, 7.55], [-16.68, -11.62, 9.52], [-3.48, -5.96, 9.52], [-4.92, -1.95, 9.75], [-18.38, -9.64, 9.54], [-15.25, -3.91, 9.75], [-15.23, -7.94, 9.53], [-20.08, -11.6, 9.71], [-13.54, -5.98, 9.71], [-15.12, -11.7, 11.65], [-5.05, -5.87, 11.65], [-3.36, -2.93, 12.53], [-16.81, -8.79, 12.53], [-11.69, 0.0, 13.43], [-15.2, -5.86, 13.43], [-6.73, 0.0, 15.37], [-6.72, -5.86, 15.37], [-1.68, -2.04, 15.45], [-15.13, -9.67, 15.45], [-5.04, -3.82, 15.45], [-5.04, -7.9, 15.45], [-10.08, 0.0, 15.54], [-3.37, -5.86, 15.54], [-11.84, 0.0, 17.48], [-15.05, -5.86, 17.48], [-6.72, -2.93, 18.37], [-6.72, -8.79, 18.37], [-8.33, 0.0, 19.27], [-5.12, -5.86, 19.27], [-10.09, 0.0, 21.21], [-16.8, -5.86, 21.21], [-5.04, -2.04, 21.29], [-18.49, -9.67, 21.29], [-15.13, -3.82, 21.29], [-15.13, -7.9, 21.29], [-13.44, 0.0, 21.38], [-13.45, -5.86, 21.38], [-8.48, 0.0, 23.32], [-4.97, -5.86, 23.32], [-3.36, -2.93, 24.21], [-16.81, -8.79, 24.21], [-11.75, -0.07, 25.12], [-15.15, -5.78, 25.11], [-6.85, -0.09, 27.03], [-6.61, -5.75, 27.04], [-1.87, -2.08, 27.27], [-15.32, -9.81, 27.02], [-5.03, -3.71, 27.38], [-4.85, -7.74, 27.0], [-10.19, -0.21, 27.26], [-3.26, -5.64, 27.26], [-11.99, -0.41, 29.25], [-14.9, -5.41, 29.22], [-6.49, -9.07, 29.32], [-13.59, -7.92, 43.05], [-11.57, -9.09, 41.46], [-13.59, -7.92, 39.76], [-11.57, -9.09, 38.12], [-13.59, -7.92, 36.44], [-11.57, -9.1, 34.75], [-13.56, -7.93, 33.02], [-11.4, -9.07, 31.5], [-12.7, -11.04, 43.05], [-3.95, -0.5, 41.46], [-12.69, -11.04, 39.76], [-3.95, -0.5, 38.12], [-12.69, -11.04, 36.44], [-3.97, -0.55, 34.72], [-12.69, -11.09, 33.02], [-3.74, -0.62, 31.4], [-5.08, -2.45, 43.05], [-3.06, -3.62, 41.46], [-5.07, -2.45, 39.76], [-3.06, -3.62, 38.12], [-5.07, -2.45, 36.44], [-3.05, -3.61, 34.82], [-5.11, -2.48, 32.95], [-3.07, -3.58, 31.23], [-10.45, -7.14, 43.05], [-8.44, -8.31, 41.46], [-10.45, -7.14, 39.76], [-8.44, -8.31, 38.12], [-10.45, -7.14, 36.44], [-8.44, -8.28, 34.74], [-10.5, -7.05, 33.11], [-8.6, -8.31, 31.52], [-9.56, -10.26, 43.05], [-7.54, -11.43, 41.46], [-9.56, -10.26, 39.76], [-7.54, -11.43, 38.12], [-9.56, -10.26, 36.44], [-7.51, -11.46, 34.77], [-9.51, -10.33, 33.11], [-7.62, -11.5, 31.41], [-1.94, -1.67, 43.05], [-13.37, -2.84, 41.46], [-1.94, -1.67, 39.76], [-13.37, -2.84, 38.12], [-1.94, -1.67, 36.44], [-13.37, -2.85, 34.8], [-1.9, -1.77, 33.06], [-13.37, -2.83, 31.25], [-14.49, -4.79, 43.05], [-12.47, -5.97, 41.46], [-14.49, -4.79, 39.76], [-12.47, -5.97, 38.12], [-14.49, -4.79, 36.44], [-12.5, -5.94, 34.78], [-14.47, -4.78, 33.0], [-12.38, -5.92, 31.37], [-7.32, -6.36, 43.05], [-5.3, -7.53, 41.46], [-7.32, -6.36, 39.76], [-5.3, -7.53, 38.12], [-7.32, -6.36, 36.44], [-5.34, -7.48, 34.78], [-7.31, -6.29, 33.01], [-5.15, -7.43, 31.61], [-6.42, -9.48, 43.05], [-17.85, -10.65, 41.46], [-6.42, -9.48, 39.76], [-17.85, -10.65, 38.12], [-6.42, -9.48, 36.44], [-17.88, -10.69, 34.76], [-6.44, -9.47, 33.02], [-17.73, -10.54, 31.46], [-12.25, -0.89, 43.05], [-10.23, -2.06, 41.46], [-12.25, -0.89, 39.76], [-10.23, -2.06, 38.12], [-12.25, -0.89, 36.44], [-10.24, -2.09, 34.82], [-12.26, -0.91, 33.04], [-10.2, -2.07, 31.26], [-11.35, -4.01, 43.05], [-9.33, -5.19, 41.46], [-11.35, -4.01, 39.76], [-9.33, -5.18, 38.12], [-11.35, -4.01, 36.44], [-9.32, -5.13, 34.72], [-11.39, -3.92, 33.04], [-9.52, -5.02, 31.4], [-16.73, -8.7, 43.05], [-14.71, -9.87, 41.46], [-16.73, -8.7, 39.76], [-14.71, -9.87, 38.12], [-16.73, -8.7, 36.44], [-14.68, -9.9, 34.78], [-16.75, -8.71, 33.22], [-14.9, -9.98, 31.66], [-9.11, -0.11, 43.05], [-7.09, -1.28, 41.46], [-9.11, -0.11, 39.76], [-7.09, -1.28, 38.12], [-9.11, -0.11, 36.44], [-7.07, -1.31, 34.78], [-9.14, -0.25, 33.13], [-7.25, -1.17, 31.22], [-8.21, -3.23, 43.05], [-6.2, -4.41, 41.46], [-8.21, -3.23, 39.76], [-6.2, -4.4, 38.12], [-8.21, -3.23, 36.44], [-6.2, -4.38, 34.79], [-8.16, -3.2, 32.96], [-6.05, -4.49, 31.21], [-4.18, -5.58, 43.05], [-15.61, -6.75, 41.46], [-4.18, -5.57, 39.76], [-15.61, -6.75, 38.12], [-4.18, -5.57, 36.44], [-15.58, -6.71, 34.73], [-4.16, -5.44, 33.1], [-15.74, -6.91, 31.48]], "largest_force_eV_per_A": 0.032}, "notes_on_the_results": {"known_limit": "Against measurements of liquid metals on crystals with a gap, this method's works of separation did worse than predicting no change. They are those of ideal, clean faces, and can be many times the measured ones, above all on diamond, SiC and nitrides. Our DFT code often warns that a k-mesh, which is shifted off Γ, lacks the crystal's symmetry. For 107 bulk crystals with that warning, the HSE06 gaps were within 0.1 eV of VASP's. Its effect on the slabs is untested. ", "warnings": ["SrGa₂Te₄'s bare levels, and so the dipole, are those of its partly filled plane, and may be far from a real surface's. So may the line-up, where the crystals hardly bond.", "The Fermi level has reached r²SCAN's own conduction band, whose carriers hold it back, so the barriers are less sure. The edges are read just behind the relaxed atoms.", "A negative barrier's size isn't reliable, since the edges were corrected after the charge had settled, and the k-mesh misses the band's extremum. It means that there is little or no barrier, and that the other is about the gap."]}, "run_times": ["structure search with the learned potential PET-MAD and D3 (232 atoms): 350 s on 16 vCPUs (AMD EPYC).", "r²SCAN+rVV10 potentials and edges of a bulk crystal in our DFT code (14 atoms): 12 s on 16 vCPUs (Intel Xeon).", "HSE06 band edges of a bulk crystal in our DFT code (14 atoms): 17 s on 16 vCPUs (AMD EPYC).", "r²SCAN+rVV10 relaxation of a slab in our DFT code, 5 runs (112 to 232 atoms): 127 to 1,462 s each on 16 vCPUs (AMD EPYC, Intel Xeon).", "r²SCAN+rVV10 single point of a slab in our DFT code, 2 runs (232 atoms): 593 to 655 s each on 60 vCPUs (Intel Xeon).", "r²SCAN+rVV10 single point of a slab in our DFT code, 3 runs (112 to 120 atoms): 140 to 595 s each on 16 vCPUs (AMD EPYC, Intel Xeon)."]}